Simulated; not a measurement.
{"formula": "CrV4S8", "space_group": "P6_3/mmc", "property": "altermagnetism and spin splitting", "method": {"name": "r²SCAN", "program": "dft", "known_error": "Its classing of a given order agreed with a second analysis for all 137 antiferromagnets in our tests, so it is as sure as the calculated order and structure."}, "notes": ["These values belong to the calculated collinear order, which may well not be the real one, and another order would have others.", "The remaining notes are on the crystal's structure and ground state.", "r²SCAN can choose the wrong magnetic order, or give one to a crystal that really has none."], "caution": "The crystal's structure or ground state is in some doubt; see the notes after the results.", "structure": {"cell": {"a": 6.43, "c": 11.896}, "sites": [["Cr", "2a", 0, 0, 0], ["V", "2b", 0, 0, 0.25], ["V", "6h", 0.4925, 0.985, 0.25], ["S", "4f", "1/3", "2/3", 0.1242], ["S", "12k", 0.1662, 0.3324, 0.6277]], "relaxed_in": "r²SCAN", "starting_structure": "a guess, made by putting other elements into another crystal's structure, and relaxing or resizing it with learned potentials"}, "values": {"is_altermagnet": false, "largest_spin_moment_within_a_sphere_μB": 2.68, "best_other_order_less_best_altermagnet_meV_per_magnetic_atom": -27}, "ground_state": {"method": "r²SCAN", "program": "dft", "energy_above_hull_meV_per_atom": 44, "magnetic_order": "antiferromagnetic"}, "notes_on_the_results": {"notes": ["In the calculated order, spins are opposed in all of the Cr–V1 pairs at 2.97 Å and in 2/3 of the V2–V2 pairs at 3.07 Å. An element's sites are numbered as they come in the structure. The real crystal's pattern can be another.", "It isn't an altermagnet, since a translation takes one spin's atoms to the other's, which makes the two spins' bands the same at every k-point. Of the orders that were searched, the best altermagnet lies 27 meV per Cr or V atom higher. That compares the best order of each sort on the structure and k-points of the search's rougher runs, and so leaves out what each gains by relaxing.", "The remaining notes are on the crystal's structure and ground state.", "In its magnetic order, a distortion shifts atoms by up to 0.03 Å, which is averaged out in the structure that is given.", "Calculated moments can open a gap as narrow as this crystal's in one that is really a metal, as r²SCAN's do in TaSe₂, though a real gap may also be wider."]}}